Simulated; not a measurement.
{"material": "F-43m BAs(110) on P2₁/c Ca₃WO₆(10-1)", "family": "junctions of semiconductors and insulators", "design": {"substrate": "Ca3WO6", "film": "BAs", "fit": 1}, "method": "One abrupt interface between two stoichiometric slabs in vacuum, at 0 K, with the film strained to the substrate. Indices are on the axes of each space group's standard setting. Each crystal was relaxed beforehand in r²SCAN+rVV10 in VASP. The learned potential PET-MAD ranked its faces and endings, and with D3 chose the arrangement, and but for magnetic metals and some other magnets set the film's thinning and inner displacements and each slab's far face, which DFT holds as they are. r²SCAN+rVV10 in our DFT code (PAW, 480 eV, dipole correction) relaxed up to 6 Å on each side of the interface, and the same atoms of each slab alone, for up to three pairs of endings. The values are those of the pair with the highest work of separation less the cost of its two cuts, which is the potential's less what the bare slabs gain in DFT. Band edges are those of the unstrained bulk crystals in HSE06, plus any spin–orbit shift from r²SCAN in VASP, lined up by the atoms' potentials in each slab's middle, and followed to the interface along any field there.", "check_against_measurements": {"summary": "The valence offsets were compared with published measurements on 103 pairs, whatever face was measured, and the conduction offsets on 40, many of them derived from measured gaps. They were 0.91 and 0.93 eV off (root mean square). Half of the valence offsets were within 0.38 eV, but 19 missed by over 1 eV, and the worst by 3.9 eV. Sorted afterwards, those with a face that is said to be made neutral by a partly filled plane, or with a warning of a field, did no better than predicting no change, and those with a gap of over 6 eV were about 1.2 eV off. The work and the dipole are unchecked. About a fifth of the library was added after this comparison: most of its magnets, ordered alloys and semimetals, every crystal of over 24 atoms, and those with Pr, Nd or a noble gas.", "properties": {"valence offset": {"bar": "missed, with a mean error in a change of 0.92 eV, against a bar of 0.35 and 1.76 for predicting no change", "least_change_taken_as_resolved": "0.95 eV"}, "conduction offset": {"bar": "missed, with a mean error in a change of 0.70 eV, against a bar of 0.35 and 1.42 for predicting no change", "least_change_taken_as_resolved": "0.95 eV"}}}, "known_limit": "Our DFT code often warns that a k-mesh, which is shifted off Γ, lacks the crystal's symmetry. For 107 bulk crystals with that warning, the HSE06 gaps were within 0.1 eV of VASP's. Its effect on the slabs is untested.", "warnings": ["Nothing tests how far the two crystals would react in time, or whether this interface could be grown. Other faces, endings or oxygen contents can give very different values."], "caution": "Some of these results are doubtful; see the notes after them.", "substrate": {"formula": "Ca3WO6", "space_group": "P2_1/c", "lattice_lengths_A": [5.518, 5.811, 9.664], "face": "(10-1)", "cells_in_the_ending": 1, "outer_planes_before_relaxing": "O₂, O at 0.5 Å, Ca₃W at 1.2 Å, O₂ at 2.0 Å", "on_the_relaxed_bare_face": "each element's outermost atom lies at a depth of 0.0 Å for O, 0.6 Å for Ca and 1.0 Å for W", "hse06_gap_eV": 4.62, "r2scan_rvv10_gap_without_spin_orbit_coupling_eV": 3.63, "spin_orbit_coupling_included": true, "bare_ionisation_energy_eV": 7.22, "bare_electron_affinity_eV": 2.6}, "film": {"formula": "BAs", "space_group": "F-43m", "lattice_lengths_A": [4.78, 4.78, 4.78], "face": "(110)", "cells_in_the_ending": 1, "outer_planes_before_relaxing": "BAs, BAs at 1.7 Å", "on_the_relaxed_bare_face": "each element's outermost atom lies at a depth of 0.0 Å for As and 0.6 Å for B", "note": "The lattice lengths are the unstrained crystal's, and the bare levels the strained film's.", "hse06_gap_eV": 1.75, "r2scan_rvv10_gap_without_spin_orbit_coupling_eV": 1.34, "spin_orbit_coupling_included": true, "bare_ionisation_energy_eV": 5.29, "bare_electron_affinity_eV": 3.54}, "fit": "3 cells of BAs(110) on 1 of Ca₃WO₆(10-1), with [1-1-2] along [010], in 46.3 Å² and 154 atoms; the film is strained by −0.7% and −3.8% in the plane and +0.8% along its normal", "values": {"valence_offset_eV": 4.11, "conduction_offset_eV": 1.25, "work_of_separation_J_per_m2": 1.61, "shortest_distance_across_A": 1.44, "interface_dipole_eV": 2.19, "alignment": "staggered (type II), with the lower conduction edge in Ca₃WO₆ and the higher valence edge in BAs"}, "standard_errors": {"valence_offset_eV": 0.2, "conduction_offset_eV": 0.2, "interface_dipole_eV": 0.2}, "definitions": {"valence_offset_eV": "The film's valence edge less the substrate's.", "conduction_offset_eV": "The film's conduction edge less the substrate's.", "work_of_separation_J_per_m2": "The energy to part the interface into two relaxed slabs, with the film still strained.", "shortest_distance_across_A": "The shortest distance between an atom of the substrate and one of the film.", "interface_dipole_eV": "How far joining raises the film's levels against the substrate's, from where a common vacuum level puts them.", "standard_errors": "Rough allowances for tied endings, a field in a slab, charge in r²SCAN's bands or a semimetal's gap on the k-mesh. They aren't statistical, and leave out the method's own error."}, "search": ["the learned potential PET-MAD, with D3's dispersion, relaxed 64 placings of 2 pairs of endings, and has a work of separation of 1.77 J/m² for this one", "Ca₃WO₆ ends, before relaxing and in one cell of its face, in O₂, O at 0.5 Å, Ca₃W at 1.2 Å, O₂ at 2.0 Å", "BAs ends, before relaxing and in one cell of its face, in BAs, BAs at 1.7 Å"], "other_endings": ["in the same DFT with Ca₃WO₆ ending in O, O₂ at 0.8 Å, Ca₃W at 1.6 Å, O₂ at 2.3 Å (the cut goes through a plane of O₂, and leaves it partly filled, with O), which ranks 0.45 J/m² behind: valence offset +4.38 eV, conduction offset +1.51 eV, dipole +2.16 eV and work of separation 1.26 J/m², with a bare ionisation energy of 7.51 eV for Ca₃WO₆ and B–O nearest across (its joined cell's furthest atom, of O, moved 0.31 Å; less sure, for charge in r²SCAN's own bands and states deep in a bare slab's gap)"], "bonding": "shortest distance across 1.44 Å (B–O, the film's atom first); contacts within 1.17 times their covalent radii and 0.7 Å of both atoms' shortest: B–O 4.3 per nm² at 1.44–1.50 Å, As–Ca 6.5 per nm² at 2.77–3.17 Å, As–W 2.2 per nm² at 2.89 Å", "structure": {"cell_A": [[5.811, 0.0, 0.0], [0.0, 7.967, 0.0], [0.0, 0.0, 56.0]], "symbols": "O O O Ca Ca W Ca O O O O O O Ca Ca W Ca O O O O O O Ca Ca W Ca O O O O O O Ca Ca W Ca O O O O O O Ca Ca W Ca O O O O O O Ca Ca W Ca O O O O O O Ca Ca W Ca O O O B As B As B As B As B As B As B As B As B As B As B As B As B As B As B As B As B As B As B As B As B As B As B As B As B As B As B As B As B As B As B As B As B As B As B As B As B As B As B As B As B As B As", "substrate_atoms": 70, "positions_from_the_learned_potential_A": [[2.37, 0.06, 6.81], [1.77, 3.93, 7.02], [5.52, 5.63, 7.0], [3.1, 1.99, 7.56], [0.33, 7.88, 7.48], [0.11, 4.01, 7.8], [3.14, 6.05, 7.45], [5.46, 2.25, 7.41], [4.14, 4.22, 8.61], [4.17, 7.49, 9.04], [0.8, 4.11, 9.49], [1.39, 7.25, 9.51], [2.54, 1.68, 9.79], [5.48, 5.97, 10.43], [2.9, 3.92, 10.46], [2.93, 7.86, 10.43], [0.38, 1.93, 10.74], [3.23, 6.09, 11.14], [4.5, 0.53, 11.45], [4.76, 3.48, 11.7], [1.89, 0.33, 12.05], [1.6, 3.34, 12.32], [0.31, 5.71, 12.6], [3.25, 1.88, 13.15], [0.0, 7.9, 13.24], [0.0, 3.92, 13.24], [2.56, 5.96, 13.33], [5.5, 2.12, 13.88], [4.21, 4.49, 14.16], [3.92, 7.5, 14.43], [1.02, 4.33, 14.81], [1.3, 7.34, 15.08], [2.59, 1.74, 15.36], [5.46, 5.88, 15.91], [2.91, 3.93, 16.0], [2.91, 7.92, 16.0], [0.35, 1.99, 16.09], [3.22, 6.13, 16.64], [4.51, 0.52, 16.91], [4.8, 3.54, 17.19], [1.89, 0.36, 17.57], [1.6, 3.38, 17.84], [0.31, 5.74, 18.12], [3.25, 1.91, 18.66], [0.0, 7.93, 18.76], [0.0, 3.95, 18.76], [2.56, 5.99, 18.85], [5.5, 2.16, 19.4], [4.21, 4.52, 19.67], [3.92, 7.54, 19.94], [1.0, 4.36, 20.37], [1.3, 7.38, 20.59], [2.65, 1.79, 20.85], [5.48, 5.93, 21.46], [2.89, 3.96, 21.46], [2.9, 7.94, 21.5], [0.32, 1.88, 21.55], [3.19, 6.16, 22.18], [4.48, 0.48, 22.54], [4.85, 3.69, 22.68], [1.78, 0.57, 22.91], [1.81, 3.53, 23.63], [0.4, 5.75, 23.71], [3.26, 1.71, 24.19], [0.29, 7.93, 24.45], [0.06, 3.92, 24.2], [2.72, 5.67, 24.4], [5.57, 2.18, 24.72], [4.48, 4.57, 25.46], [2.28, 7.57, 25.49], [4.03, 2.65, 48.63], [0.0, 1.91, 49.19], [2.83, 7.77, 47.32], [2.82, 1.82, 47.29], [3.8, 2.46, 45.57], [5.74, 1.83, 45.6], [0.89, 2.46, 43.89], [2.84, 1.82, 43.89], [3.8, 2.46, 42.19], [5.74, 1.82, 42.19], [0.89, 2.46, 40.49], [2.84, 1.82, 40.48], [3.8, 2.46, 38.78], [5.74, 1.82, 38.78], [2.83, 7.77, 37.08], [2.84, 1.82, 37.08], [3.8, 2.46, 35.38], [5.74, 1.82, 35.38], [0.89, 2.46, 33.67], [2.84, 1.82, 33.67], [3.8, 2.46, 31.97], [5.74, 1.82, 31.97], [0.9, 2.46, 30.29], [2.83, 1.82, 30.3], [3.8, 2.49, 28.65], [5.69, 1.78, 28.62], [1.08, 2.6, 27.28], [2.88, 1.89, 26.96], [2.09, 5.31, 48.63], [3.87, 4.56, 49.19], [0.9, 2.46, 47.32], [0.89, 4.48, 47.29], [1.86, 5.12, 45.57], [3.8, 4.48, 45.6], [4.77, 5.11, 43.89], [0.9, 4.47, 43.89], [1.86, 5.11, 42.19], [3.8, 4.47, 42.19], [4.77, 5.11, 40.49], [0.9, 4.47, 40.48], [1.86, 5.11, 38.78], [3.8, 4.47, 38.78], [0.89, 2.46, 37.08], [0.9, 4.47, 37.08], [1.86, 5.11, 35.38], [3.8, 4.47, 35.38], [4.77, 5.11, 33.67], [0.9, 4.47, 33.67], [1.86, 5.11, 31.97], [3.8, 4.47, 31.97], [4.78, 5.12, 30.26], [0.91, 4.48, 30.26], [1.92, 5.14, 28.58], [3.84, 4.49, 28.54], [4.83, 5.12, 26.8], [0.98, 4.52, 26.84], [0.15, 7.96, 48.63], [1.94, 7.22, 49.19], [4.77, 5.12, 47.32], [4.76, 7.13, 47.29], [5.73, 7.77, 45.57], [1.87, 7.14, 45.6], [2.83, 7.77, 43.89], [4.77, 7.13, 43.89], [5.74, 7.77, 42.19], [1.87, 7.13, 42.19], [2.83, 7.77, 40.49], [4.77, 7.13, 40.48], [5.74, 7.77, 38.78], [1.87, 7.13, 38.78], [4.77, 5.11, 37.08], [4.77, 7.13, 37.08], [5.74, 7.77, 35.38], [1.87, 7.13, 35.38], [2.83, 7.77, 33.67], [4.77, 7.13, 33.67], [5.74, 7.77, 31.97], [1.87, 7.13, 31.97], [2.82, 7.77, 30.25], [4.77, 7.13, 30.28], [5.71, 7.72, 28.57], [1.85, 7.15, 28.53], [2.81, 7.8, 26.79], [4.78, 7.18, 26.85]], "relaxed_positions_A": [[2.37, 0.06, 6.81], [1.77, 3.93, 7.02], [5.52, 5.63, 7.0], [3.1, 1.99, 7.56], [0.33, 7.88, 7.48], [0.11, 4.01, 7.8], [3.14, 6.05, 7.45], [5.46, 2.25, 7.41], [4.14, 4.22, 8.61], [4.17, 7.49, 9.04], [0.8, 4.11, 9.49], [1.39, 7.25, 9.51], [2.54, 1.68, 9.79], [5.48, 5.97, 10.43], [2.9, 3.92, 10.46], [2.93, 7.86, 10.43], [0.38, 1.93, 10.74], [3.23, 6.09, 11.14], [4.5, 0.53, 11.45], [4.76, 3.48, 11.7], [1.89, 0.33, 12.05], [1.6, 3.34, 12.32], [0.31, 5.71, 12.6], [3.25, 1.88, 13.15], [0.0, 7.9, 13.24], [0.0, 3.92, 13.24], [2.56, 5.96, 13.33], [5.5, 2.12, 13.88], [4.21, 4.49, 14.16], [3.92, 7.5, 14.43], [1.02, 4.33, 14.81], [1.3, 7.34, 15.08], [2.59, 1.74, 15.36], [5.46, 5.88, 15.91], [2.91, 3.93, 16.0], [2.91, 7.92, 16.0], [0.35, 1.99, 16.09], [3.22, 6.13, 16.64], [4.51, 0.52, 16.91], [4.8, 3.54, 17.19], [1.89, 0.36, 17.57], [1.6, 3.38, 17.84], [0.31, 5.74, 18.12], [3.25, 1.91, 18.66], [0.0, 7.93, 18.76], [0.0, 3.95, 18.76], [2.56, 5.99, 18.85], [5.5, 2.16, 19.4], [4.21, 4.52, 19.67], [3.92, 7.54, 19.94], [1.01, 4.37, 20.34], [1.3, 7.36, 20.56], [2.64, 1.79, 20.84], [5.48, 5.93, 21.47], [2.89, 3.95, 21.5], [2.89, 7.93, 21.51], [0.3, 1.88, 21.58], [3.17, 6.16, 22.18], [4.47, 0.47, 22.52], [4.88, 3.73, 22.63], [1.76, 0.57, 22.89], [1.83, 3.54, 23.65], [0.43, 5.75, 23.67], [3.25, 1.68, 24.23], [0.29, 7.9, 24.45], [0.07, 3.92, 24.18], [2.74, 5.68, 24.47], [5.57, 2.16, 24.6], [4.52, 4.53, 25.45], [2.26, 7.59, 25.48], [4.03, 2.64, 48.67], [0.01, 1.9, 49.23], [2.84, 7.77, 47.35], [2.83, 1.81, 47.32], [3.81, 2.46, 45.61], [5.75, 1.82, 45.63], [0.9, 2.45, 43.93], [2.84, 1.81, 43.92], [3.81, 2.45, 42.22], [5.75, 1.81, 42.22], [0.9, 2.45, 40.52], [2.84, 1.81, 40.52], [3.81, 2.45, 38.82], [5.75, 1.81, 38.82], [2.84, 7.76, 37.11], [2.84, 1.81, 37.11], [3.81, 2.45, 35.41], [5.75, 1.81, 35.41], [0.9, 2.45, 33.71], [2.84, 1.81, 33.71], [3.81, 2.45, 32.0], [5.75, 1.81, 32.0], [0.91, 2.46, 30.33], [2.84, 1.81, 30.33], [3.82, 2.5, 28.69], [5.71, 1.78, 28.65], [1.09, 2.61, 27.31], [2.9, 1.91, 26.96], [2.1, 5.3, 48.67], [3.88, 4.56, 49.23], [0.9, 2.46, 47.35], [0.9, 4.47, 47.32], [1.87, 5.11, 45.61], [3.81, 4.48, 45.63], [4.77, 5.11, 43.93], [0.91, 4.47, 43.92], [1.87, 5.11, 42.22], [3.81, 4.47, 42.22], [4.77, 5.11, 40.52], [0.91, 4.47, 40.52], [1.87, 5.11, 38.82], [3.81, 4.47, 38.82], [0.9, 2.45, 37.11], [0.91, 4.47, 37.11], [1.87, 5.11, 35.41], [3.81, 4.47, 35.41], [4.77, 5.11, 33.71], [0.91, 4.47, 33.71], [1.87, 5.11, 32.0], [3.81, 4.47, 32.0], [4.79, 5.12, 30.29], [0.92, 4.47, 30.29], [1.94, 5.14, 28.62], [3.86, 4.49, 28.57], [4.84, 5.1, 26.8], [0.99, 4.53, 26.85], [0.16, 7.96, 48.67], [1.95, 7.21, 49.23], [4.78, 5.11, 47.35], [4.77, 7.13, 47.32], [5.74, 7.77, 45.61], [1.87, 7.13, 45.63], [2.84, 7.76, 43.93], [4.78, 7.12, 43.92], [5.74, 7.76, 42.22], [1.87, 7.12, 42.22], [2.84, 7.76, 40.52], [4.78, 7.12, 40.52], [5.74, 7.76, 38.82], [1.87, 7.12, 38.82], [4.77, 5.11, 37.11], [4.78, 7.12, 37.11], [5.74, 7.76, 35.41], [1.87, 7.12, 35.41], [2.84, 7.76, 33.71], [4.78, 7.12, 33.71], [5.74, 7.76, 32.0], [1.87, 7.12, 32.0], [2.83, 7.76, 30.28], [4.77, 7.13, 30.31], [5.72, 7.73, 28.6], [1.86, 7.15, 28.55], [2.79, 7.82, 26.8], [4.76, 7.18, 26.85]], "largest_force_eV_per_A": 0.039}, "notes_on_the_results": {"warnings": ["Alone, the slab of BAs has states deep in its gap, as a face that isn't fully reconstructed does. Its bare levels, the dipole and the work may therefore be far from a real surface's, and so may the line-up where the crystals hardly bond.", "In r²SCAN's narrower gaps the two crystals' bands overlap, so charge that passes between them may make the offsets too small.", "The joined cell has rearranged, moving an atom of O in Ca₃WO₆ by 1.7 Å, and another search could end elsewhere."]}, "run_times": ["structure search with the learned potential PET-MAD and D3 (154 atoms): 489 s on 16 vCPUs (AMD EPYC).", "r²SCAN+rVV10 potentials and edges of a bulk crystal in our DFT code, 2 runs (2 to 20 atoms): 4 to 10 s each on 16 vCPUs (AMD EPYC, Intel Xeon).", "HSE06 band edges of a bulk crystal in our DFT code (20 atoms): 14 s on 60 vCPUs (Intel Xeon).", "HSE06 band edges of a bulk crystal in our DFT code (2 atoms): 8 s on 16 vCPUs (Intel Xeon).", "r²SCAN+rVV10 relaxation of a slab in our DFT code, 5 runs (70 to 154 atoms): 63 to 401 s each on 16 vCPUs (AMD EPYC, Intel Xeon).", "r²SCAN+rVV10 single point of a slab in our DFT code, 5 runs (70 to 154 atoms): 41 to 393 s each on 16 vCPUs (AMD EPYC)."]}